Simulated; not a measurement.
{"series": "Pairs of N on a site of O with a defect on a site of Zr in monoclinic ZrO2, at the charge -2", "what_changes": "the partner", "about": "These values are gathered from the members' own records, and the series may have further members that aren't given here. A pair of members is compared in the methods that have both. The methods disagree on it if two put it in opposite orders, each by more than any stated margin, and it's otherwise too close to tell if one is within that margin. Signs are counted likewise. A percentage is null where the mean size is within the margin. Agreement between methods doesn't show that they're right.", "quantities": [{"quantity": "the relaxation volume with the Fermi level tied to the valence band's edge, in Å³", "methods_and_checks": ["Plane-wave PAW DFT, from supercells' stresses, with each method on its own lattice. Against measurements, and as a share of their mean size, HSE06 missed the volumes of 12 dopants in Si, Ge, GaAs and diamond by 20% on average, the pressure shifts of 16 levels in Si, Ge, GaAs and InP by 19%, and the traceless dipoles of 6 defects in Si and diamond by 26%, with every clear sign right. Most of those levels' shifts are largely the band's own. No other host was checked, and so no oxide or nitride."], "members": [{"member": "Nb on a site of Zr", "note": "In the search this pair lay above its separated parts at every Fermi level, so it isn't bound, and would last only while they can't move.", "HSE06": 3.4, "DD-r²SCAN": 6.7, "r²SCAN": 5.9}, {"member": "Sc on a site of Zr", "note": "In the search this pair lay above its separated parts at every Fermi level, so it isn't bound, and would last only while they can't move.", "HSE06": 2.6, "DD-r²SCAN": 5.3, "r²SCAN": 5.0}], "agreement": {"margin": 0.7, "all methods": {"on_each_member's_sign": {"agree": 2, "disagree": 0}, "on_each_pair's_order": {"agree": 1, "disagree": 0}}, "DD-r²SCAN against HSE06": {"on_each_member's_sign": {"agree": 2, "disagree": 0}, "on_each_pair's_order": {"agree": 1, "disagree": 0}, "mean_difference": 3.0, "mean_absolute_difference_as_percent_of_the_mean_size": 100.0, "mean_absolute_difference_in_changes_between_members_as_percent_of_their_mean_size": 75.0}, "r²SCAN against HSE06": {"on_each_member's_sign": {"agree": 2, "disagree": 0}, "on_each_pair's_order": {"agree": 1, "disagree": 0}, "mean_difference": 2.45, "mean_absolute_difference_as_percent_of_the_mean_size": 81.7, "mean_absolute_difference_in_changes_between_members_as_percent_of_their_mean_size": 12.5}}}]}